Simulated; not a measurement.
{"property": "nucleation of a metal on a surface: a small cluster, flat against heaped", "metal": "In", "atoms": 4, "substrate": "Cu(111)", "series": ["In clusters on Cu(111), by the number of atoms", "Clusters of 4 atoms on Cu(111), by the metal", "Clusters of 4 In atoms, by the substrate"], "slab": "The slab was cut from the bulk crystal, and its lowest 32 atoms are held. Its cell has 64 atoms.", "method": "Plane-wave PAW DFT, with a dipole correction, a 3×3 k-mesh and 0.15 eV of Gaussian smearing, from which the energies are extrapolated to none. r²SCAN+rVV10 (cutoff 450 eV) chose the structures. RPBE (420 eV) and PBEsol (420 eV) relaxed those again wherever they give a value, with no wider search. Each of these has its own lattice constant. In the DFT code each final energy had a search for lower electronic states with collinear spins, which doesn't try every magnetic order. There is no spin–orbit, zero-point or thermal term, and no vibrations were calculated. The free atom is in each method's lowest state, which needn't be the real atom's.", "search": "The learned potentials PET-MAD-S v1.6.0 and PET-OMat-S v1.0.0 (with D3) relaxed 256 random, grown and altered starts, and any that split or came within 4.3 Å of its periodic image was dropped. r²SCAN+rVV10 at 450 eV on a 2×2 k-mesh shifted off Γ began to relax 11 of their low structures, and went on with 5, of which 2 had the full settings. A potential also chose some of the relaxations' steps, but every structure here ends on DFT's own forces (at most 0.06 eV/Å, or 0.08 in the other relaxed methods).", "definitions": "A cluster is heaped if an atom sits on top of others, or stands over 1.2 Å above one and clearly further from the slab, so an upright one counts. Any other is called flat, and can be tilted, puckered or even three-dimensional. Either may be a saddle. One under which a bond of the slab has parted counts apart, as reacted. Reactions, alloying and defects weren't searched for. But for their difference, the energies are of the lower of flat and heaped, and a positive binding is a gain.", "known_errors": "This method missed our own marks against measurements. In r²SCAN+rVV10, dimers' binding on metals had a median error of 47% (0.09 eV; always guessing the measured median gives 34%), too strong in 6 of 14, with the right sign in 10 of 11 changes over 0.1 eV. Lone atoms' binding, nearly all on metals, had a median error of 26% (0.53 eV; always guessing the measured median gives 15%), too strong in 21 of 26, with the right sign in 48 of 62 changes over 0.1 eV. Whether the flat cluster of six is the lower gave the observed wetting in 50 of 59 pairs, and wrongly said 'wets' in 9 and 'does not wet' in 0, while guessing that metals alone are wetted gets 50. No nitride, silica or passivated face was among these. A search of twice the effort from another seed, on 25 random pairs of this sort, ended over 0.1 eV lower for 8 of 129 structures and as much higher for 1 (by at most 1.2 eV, or 11% of that one's binding against free atoms). It found 6 forms that the first hadn't, and missed 3. With a denser mesh (and a metal one layer thicker) or a wider sheet, the binding per atom of 12 clusters of four against free atoms moved by at most 0.09 eV (2%). Heaped less flat moved by at most 0.11 eV (10% of its mean size), but for one case whose new search missed the lowest heap, by 2.0 eV.", "energies_eV": {"binding per atom, against lone adatoms": {"r²SCAN+rVV10": 0.05, "RPBE": -0.02, "PBEsol": 0.07}, "binding of the last atom, against a lone adatom": {"r²SCAN+rVV10": 0.12, "RPBE": 0.0, "PBEsol": 0.17}, "binding per atom, against free atoms": {"r²SCAN+rVV10": 2.98, "RPBE": 2.15, "PBEsol": 2.99}, "binding against two clusters, of 2 and 2 atoms": {"r²SCAN+rVV10": 0.22, "RPBE": 0.06, "PBEsol": 0.26}}, "agreement_on_the_sign": {"binding per atom, against lone adatoms": "too close to tell, as a value is within 0.04 eV of zero"}, "forms_not_found": {"heaped": "Of the heaped structures that r²SCAN+rVV10 followed, 2 became flat."}, "structures_in_r²SCAN+rVV10": {"surface_cell_ang": [[10.07, 0.0], [5.04, 8.72]], "flat": {"shape": "planar", "raised_atoms": 0, "distances_between_neighbours_ang": [3.03, 3.04, 3.16, 3.18], "each_atom's_nearest_in_the_slab_ang": ["Cu 2.61, Cu 2.82, Cu 2.82", "Cu 2.61, Cu 2.72, Cu 2.89", "Cu 2.64, Cu 2.73, Cu 2.79", "Cu 2.60, Cu 2.72, Cu 2.98"], "heights_over_the_clean_slab's_highest_atom_but_H_ang": [2.3, 2.29, 2.28, 2.3], "largest_move_of_a_slab_atom_but_H_ang": 0.07, "bader_charge_e": 0.92, "atoms'_Hirshfeld_moments_muB": [0.0, 0.0, 0.0, 0.0], "moment_of_the_cell_muB": 0.0, "work_function_eV": 4.36, "binding_within_the_cluster_lifted_off_and_frozen_eV": 4.94, "binding_of_that_frozen_cluster_to_the_slab_eV": 6.99, "distance_to_its_periodic_image_ang": 5.7, "atoms_from_its_middle_ang": ["In -1.89 1.04 0.01", "In 1.02 1.94 0.00", "In 1.96 -1.10 -0.01", "In -1.10 -1.88 0.00"], "nearest_slab_atoms_ang": ["Cu -0.35 -2.79 -2.32", "Cu -2.93 1.63 -2.31", "Cu 2.19 1.60 -2.31", "Cu 0.84 -0.54 -2.33", "Cu -1.65 -0.56 -2.30", "Cu -0.39 1.62 -2.31", "Cu 3.42 -0.58 -2.26", "Cu 2.15 -2.75 -2.25", "Cu 0.90 3.78 -2.23", "Cu -2.87 -2.75 -2.23"]}}, "lone_adatom": {"binding_against_the_free_atom_eV": {"r²SCAN+rVV10": 2.93, "RPBE": 2.17, "PBEsol": 2.91}, "in_r²SCAN+rVV10": {"each_atom's_nearest_in_the_slab_ang": ["Cu 2.68, Cu 2.69, Cu 2.69"], "heights_over_the_clean_slab's_highest_atom_but_H_ang": [2.23], "largest_move_of_a_slab_atom_but_H_ang": 0.03, "bader_charge_e": 0.4, "atoms'_Hirshfeld_moments_muB": [0.0], "moment_of_the_cell_muB": 0.0, "work_function_eV": 4.49}}, "free_atom's_unpaired_electrons": {"r²SCAN+rVV10": 1.0, "RPBE": 1.0, "PBEsol": 1.0}, "clean_slab_in_r²SCAN+rVV10": {"work_function_eV": 4.93}, "other_runs": "Those of the lone adatom, the clean slab and the other references are in this pair's record of two atoms, and each smaller cluster's in its own.", "run_times": ["search for a cluster's structures on the learned potential PET-MAD-S v1.6.0 (68 atoms): 515 s on 8 vCPUs (AMD EPYC).", "search for a cluster's structures on the learned potential PET-OMat-S v1.0.0 (68 atoms): 376 s on 8 vCPUs (AMD EPYC).", "r²SCAN+rVV10 points of a first look at a cluster (first steps chosen on PET-MAD-S v1.6.0, corrected to them), in the DFT code, 5 runs (68 atoms): 80 to 138 s each on 8 vCPUs (AMD EPYC, AMD EPYC 9755, Intel Xeon).", "r²SCAN+rVV10 points of a first look at a cluster (first steps chosen on PET-OMat-S v1.0.0, corrected to them), in the DFT code, 6 runs (68 atoms): 63 to 171 s each on 8 vCPUs (AMD EPYC, Intel Xeon).", "r²SCAN+rVV10 points that relax a cluster (first steps chosen on PET-OMat-S v1.0.0, corrected to them), in the DFT code, 3 runs (68 atoms): 73 to 365 s each on 8 vCPUs (AMD EPYC).", "r²SCAN+rVV10 points that relax a cluster, with the search for lower states (first steps chosen on PET-OMat-S v1.0.0, corrected to them), in the DFT code (68 atoms): 529 s on 16 vCPUs (Intel Xeon).", "r²SCAN+rVV10 points that relax a cluster, with the search for lower states (first steps chosen on PET-MAD-S v1.6.0, corrected to them), in the DFT code (68 atoms): 498 s on 16 vCPUs (AMD EPYC).", "RPBE points that relax a cluster, with the search for lower states (first steps chosen on PET-OMat-S v1.0.0, corrected to them), in the DFT code (68 atoms): 408 s on 16 vCPUs (Intel Xeon).", "PBEsol points that relax a cluster, with the search for lower states (first steps chosen on PET-OMat-S v1.0.0, corrected to them), in the DFT code (68 atoms): 443 s on 16 vCPUs (AMD EPYC 9755).", "r²SCAN+rVV10 single points of a cluster lifted off its slab, with the search for lower states, in the DFT code (4 atoms): 141 s on 8 vCPUs (AMD EPYC 9755)."]}